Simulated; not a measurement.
{"series": "Paramagnetic Nb on a cation's site, where that cation's formal charge and the defect's charge add to +2, with S = 3/2", "what_changes": "the host or the site, and with them perhaps the atom that holds the spin", "about": "These values are gathered from the members' own records, and the series may have further members that aren't given here. A pair of members is compared in the methods that have both. The methods disagree on it if two put it in opposite orders, each by more than any stated margin, and it's otherwise too close to tell if one is within that margin. Signs are counted likewise. A percentage is null where the mean size is within the margin. Agreement between methods doesn't show that they're right.", "quantities": [{"quantity": "the isotropic hyperfine coupling of ⁹³Nb, in MHz", "methods_and_checks": ["These are calculated by DFT in VASP, in HSE06, a dielectric-dependent PBE0, r²SCAN and PBEsol, all at HSE06's static structure, with no spin–orbit coupling. Even in the hybrids, a small isotropic part can be off by tens of per cent or more for that reason, as each record's tests on radicals show. Each cell has one k-point. For the same spin density a coupling goes as 1/S. Against measured couplings, HSE06's median error in size was 7% for nuclei other than transition-metal guests' own, which passed our check, and 39% for those, which missed it: d³ and d⁵ ions were too small, and the d⁷ and d⁸ ions of Co, Ni and Cu too large."], "members": [{"member": "Nb_Al(-1) in α-Al₂O₃", "note": "the PAW file's error in its metal's a is large", "HSE06": -254.0, "DD-PBE0": -279.0, "r²SCAN": -271.0, "PBEsol": -149.0}, {"member": "Nb_Mg(0) in rock-salt MgO", "note": "the PAW file's error in its metal's a is large", "HSE06": -245.0, "DD-PBE0": -275.0, "r²SCAN": -247.0, "PBEsol": -144.0}], "agreement": {"margin": 1.0, "all methods": {"on_each_member's_sign": {"agree": 2, "disagree": 0}, "on_each_pair's_order": {"agree": 1, "disagree": 0}}, "DD-PBE0 against HSE06": {"on_each_member's_sign": {"agree": 2, "disagree": 0}, "on_each_pair's_order": {"agree": 1, "disagree": 0}, "mean_difference": -27.5, "mean_absolute_difference_as_percent_of_the_mean_size": 11.0, "mean_absolute_difference_in_changes_between_members_as_percent_of_their_mean_size": 55.6}, "r²SCAN against HSE06": {"on_each_member's_sign": {"agree": 2, "disagree": 0}, "on_each_pair's_order": {"agree": 1, "disagree": 0}, "mean_difference": -9.5, "mean_absolute_difference_as_percent_of_the_mean_size": 3.8, "mean_absolute_difference_in_changes_between_members_as_percent_of_their_mean_size": 166.7}, "PBEsol against HSE06": {"on_each_member's_sign": {"agree": 2, "disagree": 0}, "on_each_pair's_order": {"agree": 1, "disagree": 0}, "mean_difference": 103.0, "mean_absolute_difference_as_percent_of_the_mean_size": 41.3, "mean_absolute_difference_in_changes_between_members_as_percent_of_their_mean_size": 44.4}}}, {"quantity": "the net spin in the space that is nearer to the guest than to any other atom, in electrons", "methods_and_checks": ["These are calculated by DFT in VASP, in HSE06, a dielectric-dependent PBE0, r²SCAN and PBEsol, all at HSE06's static structure, with no spin–orbit coupling. Even in the hybrids, a small isotropic part can be off by tens of per cent or more for that reason, as each record's tests on radicals show. Each cell has one k-point. For the same spin density a coupling goes as 1/S. Against measured couplings, HSE06's median error in size was 7% for nuclei other than transition-metal guests' own, which passed our check, and 39% for those, which missed it: d³ and d⁵ ions were too small, and the d⁷ and d⁸ ions of Co, Ni and Cu too large."], "members": [{"member": "Nb_Al(-1) in α-Al₂O₃", "note": "the PAW file's error in its metal's a is large", "HSE06": 2.192, "DD-PBE0": 2.208, "r²SCAN": 2.182, "PBEsol": 2.093}, {"member": "Nb_Mg(0) in rock-salt MgO", "note": "the PAW file's error in its metal's a is large", "HSE06": 2.197, "DD-PBE0": 2.218, "r²SCAN": 2.184, "PBEsol": 2.084}], "agreement": {"margin": 0.02, "all methods": {"on_each_member's_sign": {"agree": 2, "disagree": 0}, "on_each_pair's_order": {"agree": 0, "disagree": 0, "too_close_to_tell": 1}}, "DD-PBE0 against HSE06": {"on_each_member's_sign": {"agree": 2, "disagree": 0}, "on_each_pair's_order": {"agree": 0, "disagree": 0, "too_close_to_tell": 1}, "mean_difference": 0.0185, "mean_absolute_difference_as_percent_of_the_mean_size": 0.8, "mean_absolute_difference_in_changes_between_members_as_percent_of_their_mean_size": null}, "r²SCAN against HSE06": {"on_each_member's_sign": {"agree": 2, "disagree": 0}, "on_each_pair's_order": {"agree": 0, "disagree": 0, "too_close_to_tell": 1}, "mean_difference": -0.0115, "mean_absolute_difference_as_percent_of_the_mean_size": 0.5, "mean_absolute_difference_in_changes_between_members_as_percent_of_their_mean_size": null}, "PBEsol against HSE06": {"on_each_member's_sign": {"agree": 2, "disagree": 0}, "on_each_pair's_order": {"agree": 0, "disagree": 0, "too_close_to_tell": 1}, "mean_difference": -0.106, "mean_absolute_difference_as_percent_of_the_mean_size": 4.8, "mean_absolute_difference_in_changes_between_members_as_percent_of_their_mean_size": null}}}]}